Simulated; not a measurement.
{"title": "Diffusion of Ru through IrO₂, as an interstitial", "series": ["Guests in IrO₂, between the sites", "Ru in conducting borides, oxides and phosphides, between the sites"], "method": "Plane-wave PAW DFT in our DFT code, in a neutral periodic cell of the ideal crystal, of fixed size, at 0 K, with no zero-point energy or spin–orbit coupling. The learned potential PET-MAD-S 1.6 proposed starting structures, and gives none of the values. r²SCAN relaxed them with quicker settings: a 2×2×2 k-mesh, a smearing of 0.2 eV, coarser grids, larger cores for a host's late metals, and plane waves that fade out around 390 eV. r²SCAN's energies are single points at those structures, on a 5×5×5 mesh (interpolated from a coarser one) with that cutoff at 570 eV and a search for lower electronic and magnetic states, and are extrapolated from a smearing of 0.1 eV to none. PBEsol, RPBE and optB86b-vdW gave single points on the coarse mesh, with spin only where r²SCAN has moments and with those structures stretched to each one's own lattice, and take r²SCAN's correction for the mesh. ", "search": "The potential found 9 forms and tried 37 paths between them. r²SCAN then made 20 relaxations, screened the saddles that could matter by single points, and made 7 climbing-image elastic bands, from bent starts. No saddle's vibrations were calculated. The search lets the guest push out a host atom that stays near, but adds no other defect to the ideal crystal. This is diffusion through the perfect lattice, while in a real film grain boundaries are often much faster.", "definitions": "The migration barrier is the highest saddle of the lowest path found on which the guest can travel without end, over the defect's lowest form. The highest saddle over the guest's own element is the solution energy plus the barrier. The guest comes from hexagonal close-packed Ru. A relaxation volume is by how much the defect would swell the crystal at a fixed shape (which the bulk modulus also assumes), and directions are on the conventional cell's three axes.", "known_errors": "Interstitials' barriers in compounds haven't been checked against measurements. In tests, a final mesh 1.6 times as dense moved 9 barriers by 0.01 eV on average (0.4% of their size, and 0.03 eV at most), and 21 vacancies' formation energies by 0.03 eV on average (1.4% of their size, and 0.13 eV at most). Cells of twice the size moved 14 barriers by 0.09 eV on average (3.0% of their size, and 0.39 eV at most), and 12 vacancies' formation energies by 0.07 eV on average (2.3% of their size, and 0.29 eV at most). VASP in our DFT code's place moved 7 barriers by 0.01 eV on average (0.3% of their size, and 0.02 eV at most), and 4 vacancies' formation energies by 0.01 eV on average (0.3% of their size, and 0.02 eV at most). The search can miss a lower path or form. Of 53 routes that a test searched again, twice as hard and with other potentials, 4 ended with a saddle or a resting form over 0.1 eV lower, and 2 with one that much higher, by up to 23% of the barrier. ", "host": {"name": "IrO₂", "structure": "rutile", "space_group": "P4_2/mnm (136)", "r²SCAN lattice constants, Å": [4.488, 4.488, 3.161], "r²SCAN bulk modulus, GPa": 305, "supercell": "144 sites, at least 12.69 Å from their images", "formation energy, eV per atom": {"r²SCAN": -0.95, "PBEsol": -0.88, "RPBE": -0.61, "optB86b-vdW": -0.95}, "r²SCAN mean Bader charges, e": {"Ir": 1.86, "O": -0.93}, "r²SCAN chemical potentials, in eV from the pure elements'": {"Ir-rich": {"Ir": 0.0, "O": -1.43}, "O-rich": {"Ir": -2.86, "O": 0.0}}}, "values": {"migration barrier, eV": {"r²SCAN": 0.13, "PBEsol": 0.05, "RPBE": 0.08, "optB86b-vdW": 0.06}, "solution energy, eV": {"r²SCAN": 4.56, "PBEsol": 5.0, "RPBE": 4.76, "optB86b-vdW": 4.79}, "highest saddle over the guest's own element, eV": {"r²SCAN": 4.7, "PBEsol": 5.05, "RPBE": 4.84, "optB86b-vdW": 4.85}, "directions": "That barrier is for travel along [0 0 1] or any equivalent.", "migration barrier in all three dimensions, eV": {"r²SCAN": 1.62, "PBEsol": 1.47, "RPBE": 1.38, "optB86b-vdW": 1.41}, "agreement": "r²SCAN, PBEsol, RPBE and optB86b-vdW put the migration barrier from 0.05 to 0.13 eV, a spread of 62% of r²SCAN's value."}, "rates": {"about": "Each is log₁₀ of a rate in s⁻¹, as ν exp(−E/kT) with that functional's energy. ν is 3.3 THz, the frequency in a sine-shaped well of the limiting hop's r²SCAN height, length and mass. That leaves out the entropy and the number of equivalent hops, which can add two or more decades, and an error of 0.1 eV is 0.75 decades at 400 °C. Where the barrier is under a few kT, this law doesn't hold.", "one interstitial's passages over the highest saddle": {"100 °C": {"r²SCAN": 10.7, "PBEsol": 11.8, "RPBE": 11.5, "optB86b-vdW": 11.7}, "400 °C": {"r²SCAN": 11.5, "PBEsol": 12.1, "RPBE": 12.0, "optB86b-vdW": 12.1}, "800 °C": {"r²SCAN": 11.9, "PBEsol": 12.3, "RPBE": 12.2, "optB86b-vdW": 12.3}}}, "the lowest form, in r²SCAN": {"form": "The guest lies off the sites, 1.63 Å from the nearest.", "guest's nearest atoms' distances, Å": {"O": [1.99, 1.99, 2.16, 2.16, 2.16, 2.16], "Ir": [2.44, 2.44]}, "guest's Bader charge, e": 1.34, "guest's Bader volume, Å³": 10.5, "guest's moment, μB": 0.0, "relaxation volume, Å³": 13.1, "atoms around the guest (x y z from it, Å)": "O -1.64 -1.12 0.00; O 1.64 1.13 0.00; O 0.80 -1.31 -1.52; O 0.80 -1.31 1.52; O -0.81 1.31 1.52; O -0.81 1.31 -1.52; Ir -0.01 -2.44 0.00; Ir 0.01 2.44 0.00; Ir 2.35 0.05 -1.60; Ir 2.35 0.05 1.60; Ir -2.35 -0.05 -1.60; Ir -2.35 -0.05 1.60; O 3.16 -0.83 0.00; O -3.17 0.83 0.00"}, "the highest saddle, in r²SCAN": {"on a hop in which": "the guest moves 0.79 Å", "guest's nearest atoms' distances, Å": {"O": [1.99, 1.99, 2.04, 2.04], "Ir": [2.45, 2.45]}, "guest's Bader charge, e": 1.18, "guest's Bader volume, Å³": 11.4, "guest's moment, μB": 0.18, "relaxation volume, Å³": 13.4, "atoms around the guest (x y z from it, Å)": "O 1.07 -1.59 0.53; O -1.07 1.59 0.53; O -1.45 -0.91 -1.11; O 1.45 0.91 -1.11; Ir -2.39 -0.03 0.54; Ir 2.39 0.03 0.54; Ir 0.05 -2.34 -1.11; Ir -0.05 2.34 -1.11; O 1.45 0.91 2.12; O -1.45 -0.91 2.12; Ir 0.01 -2.29 2.11; Ir -0.01 2.29 2.11; O -0.90 1.41 -2.68; O 0.90 -1.41 -2.68; O -0.84 -3.14 0.51; O 0.84 3.15 0.51; O -3.16 0.84 -1.08; O 3.17 -0.84 -1.08"}, "path": {"about": "Energies here are r²SCAN's with the quicker settings, over form A, which is the lowest with the final ones. These hops can be repeated without end, and each round advances the guest by 1.58 Å along [0 0 1] on average.", "forms": {"A": {"energy, eV": 0.0, "form": "The guest lies off the sites, 1.63 Å from the nearest."}, "B": {"energy, eV": 0.07, "form": "The guest lies off the sites, 1.81 Å from the nearest."}}, "hops": [{"from": "A", "to": "B", "in which": "the guest moves 0.79 Å", "top, eV": 0.14}, {"from": "B", "to": "A", "in which": "the guest moves 0.79 Å", "top, eV": 0.14}]}, "run_times": ["r²SCAN relaxation of the perfect supercell, in our DFT code (144 atoms): 59 s on 16 vCPUs (AMD EPYC).", "r²SCAN single points at the full cutoff, on the fine mesh with a search for lower electronic states, and on the coarse mesh, in our DFT code, 5 runs (144 to 145 atoms): 539 to 3,884 s each on 32 vCPUs (AMD EPYC, AMD EPYC 9755, Intel Xeon).", "single points in PBEsol, RPBE, optB86b-vdW, in our DFT code (144 atoms): 159 s on 8 vCPUs (AMD EPYC).", "relaxations of a reference crystal or molecule in each functional, in our DFT code, 8 runs (1 to 6 atoms): 8 to 46 s each on 8 vCPUs (AMD EPYC).", "a search for forms and paths with the learned potential PET-MAD-S 1.6, which only proposes structures (145 atoms): 4,063 s on 8 vCPUs (AMD EPYC).", "a stretch of the search for the lowest path, which is many r²SCAN relaxations and elastic bands, in our DFT code, 7 runs (145 atoms): 2,129 to 8,180 s each on 16 vCPUs (AMD EPYC, Intel Xeon 6975P-C).", "single points in PBEsol, RPBE, optB86b-vdW, in our DFT code (145 atoms): 7,725 s on 16 vCPUs (Intel Xeon).", "single points in HSE06, in our DFT code (145 atoms): 369 s on one H100."]}